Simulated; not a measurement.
{"series": "Thermal ALD from CoCp(CO)2 and SiH3Cl", "what_changes": "the film or its face", "about": "These values are gathered from the members' own records, and the series may have further members that aren't given here. A pair of members is compared in the methods that have both. The methods disagree on it if two put it in opposite orders, each by more than any stated margin, and it's otherwise too close to tell if one is within that margin. Signs are counted likewise. A percentage is null where the mean size is within the margin. Agreement between methods doesn't show that they're right.", "quantities": [{"quantity": "the lowest temperature at which the precursor by itself goes on depositing its metal, or a carbide, nitride, oxide or phosphide of it, in K", "methods_and_checks": ["Our own mean-field simulations of thermal ALD on one face of the film, every 25 °C from 50 to 650 °C, with rate constants from plane-wave DFT: rev-vdW-DF2's structures and vibrations, and each functional's single points. Doses are 10 Pa of the precursor for 2 s and 100 Pa of each co-reactant for 10 s. optB88-vdW is close kin to rev-vdW-DF2, and RPBE has no dispersion, which can give a molecule a false barrier to landing. The model has only the film's own surface and buries free carbon only where a quantity says so, so it can miss the decomposition that ends a real window. It assumes that by-products never return, so that an uphill cycle can run, that a dose of Si or B limits itself, and that just one layer of a compound film can react in a cycle, and mixes freely. It also assumes that H and a co-reactant's own species don't crowd the precursor's, though in DFT's layers they do. Many windows rest on that, so a note gives rev-vdW-DF2's value with shared crowding where it differs. Each cycle has its own list of steps, whose choice can change a carbon-bearing precursor's growth hundreds of times, and decide whether there is any. A full layer can jam, since a step's products need their whole size in it, which can give a false lack of growth. Growth can be very sensitive to those sizes: making one residue 7% smaller cut one cycle's a hundredfold, and giving fragments that differ only in H their own sizes, in place of one, moved some onsets by over 200 K, in several functionals alike. Growth counts as the film's where it's near its composition, the precursor doesn't go on depositing with its residues, and no one foreign solid stays favoured, with over one atom a nm² of its foreign elements on the face, through all the doses (in unlimited growth, the precursor's) of the last cycle, or of most of the last ones where they swing. One usually is after some dose, so a real film may be impure. Growth doesn't count as self-limited where a longer dose of the precursor, or of a co-reactant with Al or Zn, was found to raise the deposit steeply, to several layers. All four functionals put every checked deposition from a halide, a carbonyl or RuO4 too far uphill, by about half of its enthalpy's mean size, so a lack of growth, or etching, may be false even where they agree. This model missed our pass mark against published processes (70% of each outcome right, and temperatures within 50 K, better than guessing their median and 75% in order). So did an earlier version, whose cases guided its changes. It ran at its own doses, on flat faces, and is fitted to no case, but wasn't built blind to any. Growth counted, self-limited or not, at any temperature that the paper tried, unless one foreign solid stayed favoured. The figures are rev-vdW-DF2's. Its new cases are too few for a pass. Of 6 processes that grew the metal, it grew it in 3, but all of those are just old cases with one more dose. In 6 that grew an oxide or a nitride, it grew no metal, but nothing else either. For 7 precursors, its temperatures of decomposition were a mean 219 K from the published ones (42% of the absolute temperature; +162 K with its sign), or 120 K (23%; +40 K) if their carbon can become graphite, against 85 K for guessing their median. Many of the published ones are only upper bounds, and one is disputed. On the old cases, which are no test of the changes, it grew the metal in 19 of the 24 that did (RPBE in 4, and rev-vdW-DF2 in 2 if every adsorbate crowds every other), and wrongly in 3 of the 11 that didn't. It was off by 78 K (16%; +58 K) in 18 lowest reported temperatures of growth, against 47 K for guessing, and by 267 K (50%; +255 K) in 8 of decomposition, or 126 K (24%; +37 K) with graphite, against 86 K. Temperatures outside 50 to 650 °C count as those ends, and without graphite 9 of the 15 precursors didn't decompose below 650 °C. Most of the processes that grew the metal burn the ligands of Ru, Rh or Ir, and none confirms the model's growth from a chloride, or of a silicide or an aluminide. The model also missed our pass mark on published processes for Co, Cu, Ni, Pt, W and four nitrides, with no silicide or aluminide among them. They were listed beforehand, but the model was then changed after runs on closely related cycles, and a few weren't calculated. In rev-vdW-DF2 it grew the metal in 13 of 15 that did (7 if every adsorbate crowds every other, and 4 in RPBE), though two of those were only a Cu precursor's own decomposition. The count stayed at 13 until more of nitrogen's steps were added, which made it 14, but that came after these results had been seen, so the gain is no test. It grew the metal in just 2 of 12 more that had been set aside as poorer tests. It grew a conducting nitride in 2 of 10 that did, and only from 450 °C. Of 28 that gave an oxide, another nitride or nothing, it wrongly grew the conductor in 11 (4 with that crowding), and nothing in 14. With O₂ or O₃ as the only co-reactant, all 12 processes of Co, Cu, Ni and W really gave oxides, but it gave the metal in 7. It was off by a mean 122 K (23% of the absolute temperature; +89 K with its sign) in 11 lowest reported temperatures of growth, most of all on the nitrides, against 79 K for guessing their median. In 11 temperatures of decomposition, many only bounds and none on Cu or Ni, it was off by 264 K (51%; +264 K), or 135 K (26%; +84 K) with graphite, against 66 K. Those figures count as 650 °C the 2 that didn't grow below that, and the 7 that didn't decompose (1 with graphite)."], "members": [{"member": "CoSi(100)", "note": "No temperature can be given in r²SCAN+rVV10 and RPBE. With shared crowding, 748 K. Any metal from the precursor by itself grows at this compound face's rates, though it would soon cover the face, so such growth may be false. The precursor's carbon has no sink in the model's main runs, so any that stays shuts the face, and limits the growth by assumption. A lack of deposition by the precursor alone, or a window's upper end, is therefore no sign that it's stable. In the other limit, if its carbon can also become graphite with no barrier, which may be too easy, the precursor alone first goes on depositing at 425 °C in rev-vdW-DF2. Only bare C atoms and chains become graphite, so any other fragments can jam the face, and delay that by over 100 K.", "rev-vdW-DF2": 848.0, "optB88-vdW": 748.0}, {"member": "CoSi₂(110)", "note": "No temperature can be given in rev-vdW-DF2, r²SCAN+rVV10, optB88-vdW and RPBE. As the precursor lands, a ligand already lets go of much of its hold on the metal, so its binding includes that, and its first barriers aren't those of the whole molecule. Whether a search finds such a form is partly chance, and can make similar precursors' binding differ by over 2 eV. The precursor's carbon has no sink in the model's main runs, so any that stays shuts the face, and limits the growth by assumption. A lack of deposition by the precursor alone, or a window's upper end, is therefore no sign that it's stable. In the other limit, if its carbon can also become graphite with no barrier, which may be too easy, the precursor alone first goes on depositing at 450 °C in rev-vdW-DF2. Only bare C atoms and chains become graphite, so any other fragments can jam the face, and delay that by over 100 K."}, {"member": "CoSi₂(111)", "note": "No temperature can be given in RPBE. With shared crowding, 723 K. Any metal from the precursor by itself grows at this compound face's rates, though it would soon cover the face, so such growth may be false. The precursor's carbon has no sink in the model's main runs, so any that stays shuts the face, and limits the growth by assumption. A lack of deposition by the precursor alone, or a window's upper end, is therefore no sign that it's stable. In the other limit, if its carbon can also become graphite with no barrier, which may be too easy, the precursor alone first goes on depositing at 375 °C in rev-vdW-DF2. Only bare C atoms and chains become graphite, so any other fragments can jam the face, and delay that by over 100 K.", "rev-vdW-DF2": 823.0, "r²SCAN+rVV10": 798.0, "optB88-vdW": 848.0}], "agreement": {"margin": 25.0, "all methods": {"on_each_member's_sign": {"agree": 2, "disagree": 0}, "on_each_pair's_order": {"agree": 0, "disagree": 0, "too_close_to_tell": 1}}, "optB88-vdW against rev-vdW-DF2": {"on_each_member's_sign": {"agree": 2, "disagree": 0}, "on_each_pair's_order": {"agree": 0, "disagree": 0, "too_close_to_tell": 1}, "mean_difference": -37.5, "mean_absolute_difference_as_percent_of_the_mean_size": 7.5, "mean_absolute_difference_in_changes_between_members_as_percent_of_their_mean_size": null}}}, {"quantity": "the lowest temperature at which one dose of the precursor by itself leaves a C atom a nm² in broken ligands, in K", "methods_and_checks": ["Our own mean-field simulations of thermal ALD on one face of the film, every 25 °C from 50 to 650 °C, with rate constants from plane-wave DFT: rev-vdW-DF2's structures and vibrations, and each functional's single points. Doses are 10 Pa of the precursor for 2 s and 100 Pa of each co-reactant for 10 s. optB88-vdW is close kin to rev-vdW-DF2, and RPBE has no dispersion, which can give a molecule a false barrier to landing. The model has only the film's own surface and buries free carbon only where a quantity says so, so it can miss the decomposition that ends a real window. It assumes that by-products never return, so that an uphill cycle can run, that a dose of Si or B limits itself, and that just one layer of a compound film can react in a cycle, and mixes freely. It also assumes that H and a co-reactant's own species don't crowd the precursor's, though in DFT's layers they do. Many windows rest on that, so a note gives rev-vdW-DF2's value with shared crowding where it differs. Each cycle has its own list of steps, whose choice can change a carbon-bearing precursor's growth hundreds of times, and decide whether there is any. A full layer can jam, since a step's products need their whole size in it, which can give a false lack of growth. Growth can be very sensitive to those sizes: making one residue 7% smaller cut one cycle's a hundredfold, and giving fragments that differ only in H their own sizes, in place of one, moved some onsets by over 200 K, in several functionals alike. Growth counts as the film's where it's near its composition, the precursor doesn't go on depositing with its residues, and no one foreign solid stays favoured, with over one atom a nm² of its foreign elements on the face, through all the doses (in unlimited growth, the precursor's) of the last cycle, or of most of the last ones where they swing. One usually is after some dose, so a real film may be impure. Growth doesn't count as self-limited where a longer dose of the precursor, or of a co-reactant with Al or Zn, was found to raise the deposit steeply, to several layers. All four functionals put every checked deposition from a halide, a carbonyl or RuO4 too far uphill, by about half of its enthalpy's mean size, so a lack of growth, or etching, may be false even where they agree. This model missed our pass mark against published processes (70% of each outcome right, and temperatures within 50 K, better than guessing their median and 75% in order). So did an earlier version, whose cases guided its changes. It ran at its own doses, on flat faces, and is fitted to no case, but wasn't built blind to any. Growth counted, self-limited or not, at any temperature that the paper tried, unless one foreign solid stayed favoured. The figures are rev-vdW-DF2's. Its new cases are too few for a pass. Of 6 processes that grew the metal, it grew it in 3, but all of those are just old cases with one more dose. In 6 that grew an oxide or a nitride, it grew no metal, but nothing else either. For 7 precursors, its temperatures of decomposition were a mean 219 K from the published ones (42% of the absolute temperature; +162 K with its sign), or 120 K (23%; +40 K) if their carbon can become graphite, against 85 K for guessing their median. Many of the published ones are only upper bounds, and one is disputed. On the old cases, which are no test of the changes, it grew the metal in 19 of the 24 that did (RPBE in 4, and rev-vdW-DF2 in 2 if every adsorbate crowds every other), and wrongly in 3 of the 11 that didn't. It was off by 78 K (16%; +58 K) in 18 lowest reported temperatures of growth, against 47 K for guessing, and by 267 K (50%; +255 K) in 8 of decomposition, or 126 K (24%; +37 K) with graphite, against 86 K. Temperatures outside 50 to 650 °C count as those ends, and without graphite 9 of the 15 precursors didn't decompose below 650 °C. Most of the processes that grew the metal burn the ligands of Ru, Rh or Ir, and none confirms the model's growth from a chloride, or of a silicide or an aluminide. The model also missed our pass mark on published processes for Co, Cu, Ni, Pt, W and four nitrides, with no silicide or aluminide among them. They were listed beforehand, but the model was then changed after runs on closely related cycles, and a few weren't calculated. In rev-vdW-DF2 it grew the metal in 13 of 15 that did (7 if every adsorbate crowds every other, and 4 in RPBE), though two of those were only a Cu precursor's own decomposition. The count stayed at 13 until more of nitrogen's steps were added, which made it 14, but that came after these results had been seen, so the gain is no test. It grew the metal in just 2 of 12 more that had been set aside as poorer tests. It grew a conducting nitride in 2 of 10 that did, and only from 450 °C. Of 28 that gave an oxide, another nitride or nothing, it wrongly grew the conductor in 11 (4 with that crowding), and nothing in 14. With O₂ or O₃ as the only co-reactant, all 12 processes of Co, Cu, Ni and W really gave oxides, but it gave the metal in 7. It was off by a mean 122 K (23% of the absolute temperature; +89 K with its sign) in 11 lowest reported temperatures of growth, most of all on the nitrides, against 79 K for guessing their median. In 11 temperatures of decomposition, many only bounds and none on Cu or Ni, it was off by 264 K (51%; +264 K), or 135 K (26%; +84 K) with graphite, against 66 K. Those figures count as 650 °C the 2 that didn't grow below that, and the 7 that didn't decompose (1 with graphite)."], "members": [{"member": "CoSi(100)", "note": "Perhaps lower in rev-vdW-DF2, r²SCAN+rVV10, optB88-vdW and RPBE. Any metal from the precursor by itself grows at this compound face's rates, though it would soon cover the face, so such growth may be false. The precursor's carbon has no sink in the model's main runs, so any that stays shuts the face, and limits the growth by assumption. A lack of deposition by the precursor alone, or a window's upper end, is therefore no sign that it's stable. In the other limit, if its carbon can also become graphite with no barrier, which may be too easy, the precursor alone first goes on depositing at 425 °C in rev-vdW-DF2. Only bare C atoms and chains become graphite, so any other fragments can jam the face, and delay that by over 100 K.", "rev-vdW-DF2": 323.0, "r²SCAN+rVV10": 323.0, "optB88-vdW": 323.0, "RPBE": 323.0}, {"member": "CoSi₂(110)", "note": "Perhaps lower in rev-vdW-DF2, r²SCAN+rVV10, optB88-vdW and RPBE. As the precursor lands, a ligand already lets go of much of its hold on the metal, so its binding includes that, and its first barriers aren't those of the whole molecule. Whether a search finds such a form is partly chance, and can make similar precursors' binding differ by over 2 eV. The precursor's carbon has no sink in the model's main runs, so any that stays shuts the face, and limits the growth by assumption. A lack of deposition by the precursor alone, or a window's upper end, is therefore no sign that it's stable. In the other limit, if its carbon can also become graphite with no barrier, which may be too easy, the precursor alone first goes on depositing at 450 °C in rev-vdW-DF2. Only bare C atoms and chains become graphite, so any other fragments can jam the face, and delay that by over 100 K.", "rev-vdW-DF2": 323.0, "r²SCAN+rVV10": 323.0, "optB88-vdW": 323.0, "RPBE": 323.0}, {"member": "CoSi₂(111)", "note": "None up to 923 K in RPBE. Perhaps lower in rev-vdW-DF2, r²SCAN+rVV10 and optB88-vdW. Any metal from the precursor by itself grows at this compound face's rates, though it would soon cover the face, so such growth may be false. The precursor's carbon has no sink in the model's main runs, so any that stays shuts the face, and limits the growth by assumption. A lack of deposition by the precursor alone, or a window's upper end, is therefore no sign that it's stable. In the other limit, if its carbon can also become graphite with no barrier, which may be too easy, the precursor alone first goes on depositing at 375 °C in rev-vdW-DF2. Only bare C atoms and chains become graphite, so any other fragments can jam the face, and delay that by over 100 K.", "rev-vdW-DF2": 323.0, "r²SCAN+rVV10": 323.0, "optB88-vdW": 323.0}], "agreement": {"margin": 25.0, "all methods but RPBE": {"on_each_member's_sign": {"agree": 3, "disagree": 0}, "on_each_pair's_order": {"agree": 0, "disagree": 0, "too_close_to_tell": 3}}, "all methods": {"on_each_member's_sign": {"agree": 3, "disagree": 0}, "on_each_pair's_order": {"agree": 0, "disagree": 0, "too_close_to_tell": 3}}, "r²SCAN+rVV10 against rev-vdW-DF2": {"on_each_member's_sign": {"agree": 3, "disagree": 0}, "on_each_pair's_order": {"agree": 0, "disagree": 0, "too_close_to_tell": 3}, "mean_difference": 0.0, "mean_absolute_difference_as_percent_of_the_mean_size": 0.0, "mean_absolute_difference_in_changes_between_members_as_percent_of_their_mean_size": null}, "optB88-vdW against rev-vdW-DF2": {"on_each_member's_sign": {"agree": 3, "disagree": 0}, "on_each_pair's_order": {"agree": 0, "disagree": 0, "too_close_to_tell": 3}, "mean_difference": 0.0, "mean_absolute_difference_as_percent_of_the_mean_size": 0.0, "mean_absolute_difference_in_changes_between_members_as_percent_of_their_mean_size": null}, "RPBE against rev-vdW-DF2": {"on_each_member's_sign": {"agree": 2, "disagree": 0}, "on_each_pair's_order": {"agree": 0, "disagree": 0, "too_close_to_tell": 1}, "mean_difference": 0.0, "mean_absolute_difference_as_percent_of_the_mean_size": 0.0, "mean_absolute_difference_in_changes_between_members_as_percent_of_their_mean_size": null}}}, {"quantity": "the lowest temperature at which the precursor by itself goes on depositing if its carbon can also become graphite with no barrier, in K", "methods_and_checks": ["Our own mean-field simulations of thermal ALD on one face of the film, every 25 °C from 50 to 650 °C, with rate constants from plane-wave DFT: rev-vdW-DF2's structures and vibrations, and each functional's single points. Doses are 10 Pa of the precursor for 2 s and 100 Pa of each co-reactant for 10 s. optB88-vdW is close kin to rev-vdW-DF2, and RPBE has no dispersion, which can give a molecule a false barrier to landing. The model has only the film's own surface and buries free carbon only where a quantity says so, so it can miss the decomposition that ends a real window. It assumes that by-products never return, so that an uphill cycle can run, that a dose of Si or B limits itself, and that just one layer of a compound film can react in a cycle, and mixes freely. It also assumes that H and a co-reactant's own species don't crowd the precursor's, though in DFT's layers they do. Many windows rest on that, so a note gives rev-vdW-DF2's value with shared crowding where it differs. Each cycle has its own list of steps, whose choice can change a carbon-bearing precursor's growth hundreds of times, and decide whether there is any. A full layer can jam, since a step's products need their whole size in it, which can give a false lack of growth. Growth can be very sensitive to those sizes: making one residue 7% smaller cut one cycle's a hundredfold, and giving fragments that differ only in H their own sizes, in place of one, moved some onsets by over 200 K, in several functionals alike. Growth counts as the film's where it's near its composition, the precursor doesn't go on depositing with its residues, and no one foreign solid stays favoured, with over one atom a nm² of its foreign elements on the face, through all the doses (in unlimited growth, the precursor's) of the last cycle, or of most of the last ones where they swing. One usually is after some dose, so a real film may be impure. Growth doesn't count as self-limited where a longer dose of the precursor, or of a co-reactant with Al or Zn, was found to raise the deposit steeply, to several layers. All four functionals put every checked deposition from a halide, a carbonyl or RuO4 too far uphill, by about half of its enthalpy's mean size, so a lack of growth, or etching, may be false even where they agree. This model missed our pass mark against published processes (70% of each outcome right, and temperatures within 50 K, better than guessing their median and 75% in order). So did an earlier version, whose cases guided its changes. It ran at its own doses, on flat faces, and is fitted to no case, but wasn't built blind to any. Growth counted, self-limited or not, at any temperature that the paper tried, unless one foreign solid stayed favoured. The figures are rev-vdW-DF2's. Its new cases are too few for a pass. Of 6 processes that grew the metal, it grew it in 3, but all of those are just old cases with one more dose. In 6 that grew an oxide or a nitride, it grew no metal, but nothing else either. For 7 precursors, its temperatures of decomposition were a mean 219 K from the published ones (42% of the absolute temperature; +162 K with its sign), or 120 K (23%; +40 K) if their carbon can become graphite, against 85 K for guessing their median. Many of the published ones are only upper bounds, and one is disputed. On the old cases, which are no test of the changes, it grew the metal in 19 of the 24 that did (RPBE in 4, and rev-vdW-DF2 in 2 if every adsorbate crowds every other), and wrongly in 3 of the 11 that didn't. It was off by 78 K (16%; +58 K) in 18 lowest reported temperatures of growth, against 47 K for guessing, and by 267 K (50%; +255 K) in 8 of decomposition, or 126 K (24%; +37 K) with graphite, against 86 K. Temperatures outside 50 to 650 °C count as those ends, and without graphite 9 of the 15 precursors didn't decompose below 650 °C. Most of the processes that grew the metal burn the ligands of Ru, Rh or Ir, and none confirms the model's growth from a chloride, or of a silicide or an aluminide. The model also missed our pass mark on published processes for Co, Cu, Ni, Pt, W and four nitrides, with no silicide or aluminide among them. They were listed beforehand, but the model was then changed after runs on closely related cycles, and a few weren't calculated. In rev-vdW-DF2 it grew the metal in 13 of 15 that did (7 if every adsorbate crowds every other, and 4 in RPBE), though two of those were only a Cu precursor's own decomposition. The count stayed at 13 until more of nitrogen's steps were added, which made it 14, but that came after these results had been seen, so the gain is no test. It grew the metal in just 2 of 12 more that had been set aside as poorer tests. It grew a conducting nitride in 2 of 10 that did, and only from 450 °C. Of 28 that gave an oxide, another nitride or nothing, it wrongly grew the conductor in 11 (4 with that crowding), and nothing in 14. With O₂ or O₃ as the only co-reactant, all 12 processes of Co, Cu, Ni and W really gave oxides, but it gave the metal in 7. It was off by a mean 122 K (23% of the absolute temperature; +89 K with its sign) in 11 lowest reported temperatures of growth, most of all on the nitrides, against 79 K for guessing their median. In 11 temperatures of decomposition, many only bounds and none on Cu or Ni, it was off by 264 K (51%; +264 K), or 135 K (26%; +84 K) with graphite, against 66 K. Those figures count as 650 °C the 2 that didn't grow below that, and the 7 that didn't decompose (1 with graphite)."], "members": [{"member": "CoSi(100)", "note": "Any metal from the precursor by itself grows at this compound face's rates, though it would soon cover the face, so such growth may be false. The precursor's carbon has no sink in the model's main runs, so any that stays shuts the face, and limits the growth by assumption. A lack of deposition by the precursor alone, or a window's upper end, is therefore no sign that it's stable. In the other limit, if its carbon can also become graphite with no barrier, which may be too easy, the precursor alone first goes on depositing at 425 °C in rev-vdW-DF2. Only bare C atoms and chains become graphite, so any other fragments can jam the face, and delay that by over 100 K.", "rev-vdW-DF2": 698.0, "r²SCAN+rVV10": 723.0, "optB88-vdW": 673.0, "RPBE": 598.0}, {"member": "CoSi₂(110)", "note": "With shared crowding, 748 K. As the precursor lands, a ligand already lets go of much of its hold on the metal, so its binding includes that, and its first barriers aren't those of the whole molecule. Whether a search finds such a form is partly chance, and can make similar precursors' binding differ by over 2 eV. The precursor's carbon has no sink in the model's main runs, so any that stays shuts the face, and limits the growth by assumption. A lack of deposition by the precursor alone, or a window's upper end, is therefore no sign that it's stable. In the other limit, if its carbon can also become graphite with no barrier, which may be too easy, the precursor alone first goes on depositing at 450 °C in rev-vdW-DF2. Only bare C atoms and chains become graphite, so any other fragments can jam the face, and delay that by over 100 K.", "rev-vdW-DF2": 723.0, "r²SCAN+rVV10": 748.0, "optB88-vdW": 748.0, "RPBE": 898.0}, {"member": "CoSi₂(111)", "note": "No temperature can be given in RPBE. With shared crowding, 673 K. Any metal from the precursor by itself grows at this compound face's rates, though it would soon cover the face, so such growth may be false. The precursor's carbon has no sink in the model's main runs, so any that stays shuts the face, and limits the growth by assumption. A lack of deposition by the precursor alone, or a window's upper end, is therefore no sign that it's stable. In the other limit, if its carbon can also become graphite with no barrier, which may be too easy, the precursor alone first goes on depositing at 375 °C in rev-vdW-DF2. Only bare C atoms and chains become graphite, so any other fragments can jam the face, and delay that by over 100 K.", "rev-vdW-DF2": 648.0, "r²SCAN+rVV10": 623.0, "optB88-vdW": 623.0}], "agreement": {"margin": 25.0, "all methods but RPBE": {"on_each_member's_sign": {"agree": 3, "disagree": 0}, "on_each_pair's_order": {"agree": 2, "disagree": 0, "too_close_to_tell": 1}}, "all methods": {"on_each_member's_sign": {"agree": 3, "disagree": 0}, "on_each_pair's_order": {"agree": 2, "disagree": 0, "too_close_to_tell": 1}}, "r²SCAN+rVV10 against rev-vdW-DF2": {"on_each_member's_sign": {"agree": 3, "disagree": 0}, "on_each_pair's_order": {"agree": 2, "disagree": 0, "too_close_to_tell": 1}, "mean_difference": 8.33, "mean_absolute_difference_as_percent_of_the_mean_size": 3.6, "mean_absolute_difference_in_changes_between_members_as_percent_of_their_mean_size": 66.7}, "optB88-vdW against rev-vdW-DF2": {"on_each_member's_sign": {"agree": 3, "disagree": 0}, "on_each_pair's_order": {"agree": 2, "disagree": 0, "too_close_to_tell": 1}, "mean_difference": -8.33, "mean_absolute_difference_as_percent_of_the_mean_size": 3.6, "mean_absolute_difference_in_changes_between_members_as_percent_of_their_mean_size": 66.7}, "RPBE against rev-vdW-DF2": {"on_each_member's_sign": {"agree": 2, "disagree": 0}, "on_each_pair's_order": {"agree": 0, "disagree": 0, "too_close_to_tell": 1}, "mean_difference": 37.5, "mean_absolute_difference_as_percent_of_the_mean_size": 19.4, "mean_absolute_difference_in_changes_between_members_as_percent_of_their_mean_size": null}}}, {"quantity": "the width of the film's window of self-limited growth up to 400 °C, in K (25 for each temperature in it)", "methods_and_checks": ["Our own mean-field simulations of thermal ALD on one face of the film, every 25 °C from 50 to 650 °C, with rate constants from plane-wave DFT: rev-vdW-DF2's structures and vibrations, and each functional's single points. Doses are 10 Pa of the precursor for 2 s and 100 Pa of each co-reactant for 10 s. optB88-vdW is close kin to rev-vdW-DF2, and RPBE has no dispersion, which can give a molecule a false barrier to landing. The model has only the film's own surface and buries free carbon only where a quantity says so, so it can miss the decomposition that ends a real window. It assumes that by-products never return, so that an uphill cycle can run, that a dose of Si or B limits itself, and that just one layer of a compound film can react in a cycle, and mixes freely. It also assumes that H and a co-reactant's own species don't crowd the precursor's, though in DFT's layers they do. Many windows rest on that, so a note gives rev-vdW-DF2's value with shared crowding where it differs. Each cycle has its own list of steps, whose choice can change a carbon-bearing precursor's growth hundreds of times, and decide whether there is any. A full layer can jam, since a step's products need their whole size in it, which can give a false lack of growth. Growth can be very sensitive to those sizes: making one residue 7% smaller cut one cycle's a hundredfold, and giving fragments that differ only in H their own sizes, in place of one, moved some onsets by over 200 K, in several functionals alike. Growth counts as the film's where it's near its composition, the precursor doesn't go on depositing with its residues, and no one foreign solid stays favoured, with over one atom a nm² of its foreign elements on the face, through all the doses (in unlimited growth, the precursor's) of the last cycle, or of most of the last ones where they swing. One usually is after some dose, so a real film may be impure. Growth doesn't count as self-limited where a longer dose of the precursor, or of a co-reactant with Al or Zn, was found to raise the deposit steeply, to several layers. All four functionals put every checked deposition from a halide, a carbonyl or RuO4 too far uphill, by about half of its enthalpy's mean size, so a lack of growth, or etching, may be false even where they agree. This model missed our pass mark against published processes (70% of each outcome right, and temperatures within 50 K, better than guessing their median and 75% in order). So did an earlier version, whose cases guided its changes. It ran at its own doses, on flat faces, and is fitted to no case, but wasn't built blind to any. Growth counted, self-limited or not, at any temperature that the paper tried, unless one foreign solid stayed favoured. The figures are rev-vdW-DF2's. Its new cases are too few for a pass. Of 6 processes that grew the metal, it grew it in 3, but all of those are just old cases with one more dose. In 6 that grew an oxide or a nitride, it grew no metal, but nothing else either. For 7 precursors, its temperatures of decomposition were a mean 219 K from the published ones (42% of the absolute temperature; +162 K with its sign), or 120 K (23%; +40 K) if their carbon can become graphite, against 85 K for guessing their median. Many of the published ones are only upper bounds, and one is disputed. On the old cases, which are no test of the changes, it grew the metal in 19 of the 24 that did (RPBE in 4, and rev-vdW-DF2 in 2 if every adsorbate crowds every other), and wrongly in 3 of the 11 that didn't. It was off by 78 K (16%; +58 K) in 18 lowest reported temperatures of growth, against 47 K for guessing, and by 267 K (50%; +255 K) in 8 of decomposition, or 126 K (24%; +37 K) with graphite, against 86 K. Temperatures outside 50 to 650 °C count as those ends, and without graphite 9 of the 15 precursors didn't decompose below 650 °C. Most of the processes that grew the metal burn the ligands of Ru, Rh or Ir, and none confirms the model's growth from a chloride, or of a silicide or an aluminide. The model also missed our pass mark on published processes for Co, Cu, Ni, Pt, W and four nitrides, with no silicide or aluminide among them. They were listed beforehand, but the model was then changed after runs on closely related cycles, and a few weren't calculated. In rev-vdW-DF2 it grew the metal in 13 of 15 that did (7 if every adsorbate crowds every other, and 4 in RPBE), though two of those were only a Cu precursor's own decomposition. The count stayed at 13 until more of nitrogen's steps were added, which made it 14, but that came after these results had been seen, so the gain is no test. It grew the metal in just 2 of 12 more that had been set aside as poorer tests. It grew a conducting nitride in 2 of 10 that did, and only from 450 °C. Of 28 that gave an oxide, another nitride or nothing, it wrongly grew the conductor in 11 (4 with that crowding), and nothing in 14. With O₂ or O₃ as the only co-reactant, all 12 processes of Co, Cu, Ni and W really gave oxides, but it gave the metal in 7. It was off by a mean 122 K (23% of the absolute temperature; +89 K with its sign) in 11 lowest reported temperatures of growth, most of all on the nitrides, against 79 K for guessing their median. In 11 temperatures of decomposition, many only bounds and none on Cu or Ni, it was off by 264 K (51%; +264 K), or 135 K (26%; +84 K) with graphite, against 66 K. Those figures count as 650 °C the 2 that didn't grow below that, and the 7 that didn't decompose (1 with graphite)."], "members": [{"member": "CoSi(100)", "note": "Any metal from the precursor by itself grows at this compound face's rates, though it would soon cover the face, so such growth may be false. The precursor's carbon has no sink in the model's main runs, so any that stays shuts the face, and limits the growth by assumption. A lack of deposition by the precursor alone, or a window's upper end, is therefore no sign that it's stable. In the other limit, if its carbon can also become graphite with no barrier, which may be too easy, the precursor alone first goes on depositing at 425 °C in rev-vdW-DF2. Only bare C atoms and chains become graphite, so any other fragments can jam the face, and delay that by over 100 K. ", "rev-vdW-DF2": 0.0, "r²SCAN+rVV10": 0.0, "optB88-vdW": 0.0, "RPBE": 0.0}, {"member": "CoSi₂(110)", "note": "As the precursor lands, a ligand already lets go of much of its hold on the metal, so its binding includes that, and its first barriers aren't those of the whole molecule. Whether a search finds such a form is partly chance, and can make similar precursors' binding differ by over 2 eV. The precursor's carbon has no sink in the model's main runs, so any that stays shuts the face, and limits the growth by assumption. A lack of deposition by the precursor alone, or a window's upper end, is therefore no sign that it's stable. In the other limit, if its carbon can also become graphite with no barrier, which may be too easy, the precursor alone first goes on depositing at 450 °C in rev-vdW-DF2. Only bare C atoms and chains become graphite, so any other fragments can jam the face, and delay that by over 100 K. Near or below the simulated amounts of SiCl*, DFT's layers rebuild the face or react, so their saturation is unsure, and a real face may go on reacting.", "rev-vdW-DF2": 0.0, "r²SCAN+rVV10": 0.0, "optB88-vdW": 0.0, "RPBE": 0.0}, {"member": "CoSi₂(111)", "note": "Any metal from the precursor by itself grows at this compound face's rates, though it would soon cover the face, so such growth may be false. The precursor's carbon has no sink in the model's main runs, so any that stays shuts the face, and limits the growth by assumption. A lack of deposition by the precursor alone, or a window's upper end, is therefore no sign that it's stable. In the other limit, if its carbon can also become graphite with no barrier, which may be too easy, the precursor alone first goes on depositing at 375 °C in rev-vdW-DF2. Only bare C atoms and chains become graphite, so any other fragments can jam the face, and delay that by over 100 K. ", "rev-vdW-DF2": 0.0, "r²SCAN+rVV10": 0.0, "optB88-vdW": 0.0, "RPBE": 0.0}], "agreement": {"margin": 25.0, "all methods but RPBE": {"on_each_member's_sign": {"agree": 0, "disagree": 0, "too_close_to_tell": 3}, "on_each_pair's_order": {"agree": 0, "disagree": 0, "too_close_to_tell": 3}}, "all methods": {"on_each_member's_sign": {"agree": 0, "disagree": 0, "too_close_to_tell": 3}, "on_each_pair's_order": {"agree": 0, "disagree": 0, "too_close_to_tell": 3}}, "r²SCAN+rVV10 against rev-vdW-DF2": {"on_each_member's_sign": {"agree": 0, "disagree": 0, "too_close_to_tell": 3}, "on_each_pair's_order": {"agree": 0, "disagree": 0, "too_close_to_tell": 3}, "mean_difference": 0.0, "mean_absolute_difference_as_percent_of_the_mean_size": null, "mean_absolute_difference_in_changes_between_members_as_percent_of_their_mean_size": null}, "optB88-vdW against rev-vdW-DF2": {"on_each_member's_sign": {"agree": 0, "disagree": 0, "too_close_to_tell": 3}, "on_each_pair's_order": {"agree": 0, "disagree": 0, "too_close_to_tell": 3}, "mean_difference": 0.0, "mean_absolute_difference_as_percent_of_the_mean_size": null, "mean_absolute_difference_in_changes_between_members_as_percent_of_their_mean_size": null}, "RPBE against rev-vdW-DF2": {"on_each_member's_sign": {"agree": 0, "disagree": 0, "too_close_to_tell": 3}, "on_each_pair's_order": {"agree": 0, "disagree": 0, "too_close_to_tell": 3}, "mean_difference": 0.0, "mean_absolute_difference_as_percent_of_the_mean_size": null, "mean_absolute_difference_in_changes_between_members_as_percent_of_their_mean_size": null}}}]}